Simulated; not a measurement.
{"reaction": "Al(CH3)2Cl + SiH3 → Al(CH3)2 + SiH3Cl", "what": "Abstraction in the gas: SiH3 takes Cl from Al.", "about": "One reaction of two uncharged molecules in the gas. The first is a precursor for atomic layer or chemical vapour deposition, a fragment of one or the product of its earlier exchanges, and the other a co-reactant, etchant, by-product or radical that it may meet. Such reactions run where doses overlap, and are only analogues of those on a surface. The reaction was listed by rule, so the same pair may react faster in another way, and its molecules may never have been made. Each is taken as a monomer, though some, such as BH3 and many of Al's, dimerise. Formulas show which atoms are joined, and no multiple bonds.", "method": {"program": "PySCF 2.15.1, in Gaussian basis sets with density fitting. Elements beyond Kr have scalar-relativistic core potentials, and lighter ones no relativity.", "search": "The learned potential OrbMol-v2 searched each molecule's shapes, conformers and spins. It sought the path from random guesses with the bonds half made, and by drawing the free molecules together, and followed each saddle down on both sides. Isomers of one complex are taken to interconvert freely.", "structures": "The lowest few forms of each molecule and the lowest path's saddles were relaxed in ωB97X-D3(BJ), in def2-TZVP with def2-SVP on C and H. So were that path's intermediates, and the reactants' complex and the deepest one where the potential binds them by over 34 kJ/mol, in one whole spin. That functional also gave the harmonic vibrations (by finite differences), the dipoles, the Mayer bond orders and the Hirshfeld charges, whose free atoms are spherical, spin-restricted Hartree–Fock ones.", "energies": "Single points on those structures in def2-TZVPD, with no counterpoise correction. ωB97M-V is the main method, and each molecule has the spin that is lowest in it. Open shells are unrestricted, and so is a singlet saddle, pair's complex or molecule with a partly filled d shell, where ωB97X-D3(BJ) finds that lower. Those states were tested for stability only in that functional, from which the others start. The d⁰ molecules of Cr, Ru and Os were tested too, unless a doubt says otherwise, but are taken as open shells only where all four functionals prefer that by 8 kJ/mol or more, since exact exchange favours it. Other singlet molecules are restricted and untested. r²SCAN has no exact exchange, and usually puts barriers too low. Spin–orbit coupling is left out, but for the levels of free O, OH and halogen atoms, which are from separate first-order PBE0 runs in our DFT code.", "CCSD(T)": "On restricted Hartree–Fock orbitals with a frozen core, in def2-TZVPP, plus MP2's change on going to def2-QZVPP. It isn't extrapolated to a complete basis. Transition metals' outer s and p shells, and the d shells of Ga to Br and In to I, are correlated in these valence bases with no counterpoise correction, which overbinds their saddles and complexes (by up to 26 kJ/mol, or 39%, in a few tests in MP2).", "thermal_terms": "Ideal gases at 1 bar, of rigid rotors with unscaled harmonic vibrations, each in one conformer. The entropy of modes under about 100 cm⁻¹ is damped by Grimme's formula. All the methods share these terms.", "rates": "Transition-state theory from the free reactants over each saddle, with Eckart's tunnelling. That is in series with their meeting, as hard spheres 5 Å across, and with the products' parting, by detailed balance with such a meeting (or for a single product, with its falling apart at kT/h). They're forward rates, in the limit of high pressure, with any complex in a steady state. An error of 10 kJ/mol changes one eightfold at 300 °C. The shared entropies' error can be tenfold too, and isn't in the spread."}, "known_errors": ["Against measurements on small molecules, ωB97M-V missed three of our five marks. Its reaction enthalpies are off by 7 kJ/mol on average (8%) in 27 cases with no transition metal, which passed, and by 20 (24%) in 14 with one, which missed. Its 16 rates of abstraction are off threefold on average, which passed. Its 12 other rates are off twentyfold, and their changes between like cases by 106%, which missed. The worst are its only two of transition metals: Ti(NMe2)4 with NH3 is ten million times too slow, for no known reason, and Fe(CO)4 with H2, which changes spin, 20,000 times too fast. Its 20 activation energies are off by 7 kJ/mol (42%), which missed. In that order CCSD(T), which lacks that Ti case, is off by 6%, 16%, elevenfold, eightfold and 21%. Four more cases have no calculated rate. Nearly all the rates are of silanes and germanes, and none is of Mo, W, Ru, Rh or Ir, nor of an exchange between centres, a silylation, an addition to an oxo or a transfer of O.", "In 47 random cases with a rate, most of them small, a separate search from other random starts gave one over ten times higher in 1 (2%), by 300,000 times, and over ten times lower in 2.", "DFT refines only the potential's lowest saddle for a stage, unless that fails. "], "molecules": {"Al(CH3)2Cl": {"spin": "singlet", "reacting_bonds": ["Al–Cl 2.11 Å, order 1.14"], "charges_e": ["Al +0.58"], "dipole_D": 2.18, "symmetry_number": 2}, "SiH3": {"spin": "doublet", "dipole_D": 0.01, "symmetry_number": 3}, "Al(CH3)2": {"spin": "doublet", "charges_e": ["Al +0.37"], "dipole_D": 0.54, "symmetry_number": 2}, "SiH3Cl": {"spin": "singlet", "reacting_bonds": ["Si–Cl 2.05 Å, order 1.13"], "charges_e": ["Si +0.34"], "dipole_D": 1.34, "symmetry_number": 3}}, "reaction_enthalpy_at_298_K_kJ_mol": {"ωB97M-V": 62.1, "PW6B95-D3(BJ)": 55.6, "PBE0-D3(BJ)": 56.0, "r²SCAN-D4": 63.0, "CCSD(T)": 61.9, "range": "7.4 kJ/mol, 12% of their mean size", "signs": "agree"}, "of_which_zero_point_kJ_mol": 6.2, "reaction_entropy_at_298_K_J_mol_K": -4.5, "ωB97M-V_reaction_free_energy_at_1_bar_kJ_mol": {"100 °C": 63.6, "200 °C": 64.0, "300 °C": 64.4, "400 °C": 64.8}, "paths": [{"whole_spin": "doublet", "tries": 240, "path": "The lowest found. A lower one may exist.", "stages": [{"saddle_between": "the reactants' complex and the products' complex, by descents in DFT", "imaginary_mode_cm-1": "91i", "enthalpy_over_the_free_reactants_at_298_K_kJ_mol": {"ωB97M-V": 44.6, "PW6B95-D3(BJ)": 35.5, "PBE0-D3(BJ)": 32.7, "r²SCAN-D4": 39.4, "CCSD(T)": 44.3, "range": "11.9 kJ/mol, 30% of their mean size", "signs": "agree"}, "of_which_zero_point_kJ_mol": 9.5, "entropy_at_298_K_J_mol_K": -145.7, "parting": ["Al–Cl 2.87 Å, order 0.17"], "forming": ["Si–Cl 2.08 Å, order 1.02"], "charge_on_the_first_reactants_atoms_e": -0.14, "spin_on_them": 0.9, "structure_Å": "Al 0.00 0.00 0.00; C 1.59 0.73 0.91; H 1.43 0.94 1.98; H 1.91 1.67 0.42; H 2.43 0.02 0.83; C -0.08 0.01 -1.97; H -1.11 -0.01 -2.36; H 0.44 -0.87 -2.38; H 0.42 0.91 -2.38; Cl -1.58 2.37 0.33; Si -2.88 1.29 1.54; H -2.12 0.76 2.69; H -3.50 0.22 0.73; H -3.90 2.27 1.99"}], "lowest_complexes_found": [{"what": "the reactants' complex", "enthalpy_over_the_free_reactants_at_298_K_kJ_mol": {"ωB97M-V": -23.2, "PW6B95-D3(BJ)": -36.3, "PBE0-D3(BJ)": -37.5, "r²SCAN-D4": -36.2, "range": "14.3 kJ/mol, 43% of their mean size", "signs": "agree"}, "entropy_at_298_K_J_mol_K": -132.1, "parting": ["Al–Cl 2.14 Å, order 1.04"], "forming": ["Si–Cl 3.34 Å, order 0.08"], "other_bonds_between_the_two": ["Al–Si 2.74 Å, order 0.32"], "charge_on_the_first_reactants_atoms_e": -0.14, "spin_on_them": 0.34}]}], "rates": {"°C": [100, 200, 300, 400], "log10_rate_constant_cm3_per_molecule_and_s": {"ωB97M-V": [-20.4, -18.9, -18.0, -17.3], "PW6B95-D3(BJ)": [-19.1, -17.9, -17.1, -16.6], "PBE0-D3(BJ)": [-18.7, -17.6, -16.9, -16.4], "r²SCAN-D4": [-19.7, -18.4, -17.5, -16.9], "CCSD(T)": [-20.3, -18.9, -18.0, -17.3], "range": [1.7, 1.3, 1.1, 0.9]}, "ωB97M-V_log10_chance_per_collision": [-11.0, -9.6, -8.7, -8.1], "ωB97M-V_limited_at_300_°C_by": "a saddle", "ωB97M-V_tunnelling_factor_at_the_highest_saddle": [1.0, 1.0, 1.0, 1.0]}, "run_times": ["search over shapes, conformers and spins, with the learned potential OrbMol-v2, 4 runs (4 to 10 atoms): 12 to 28 s each on 4 vCPUs (AMD EPYC).", "ωB97X-D3(BJ) relaxations and vibrations, and single points in four functionals, in PySCF, 4 runs (4 to 10 atoms): 22 to 219 s each on 4 vCPUs (AMD EPYC).", "search for a reaction's path, with the learned potential OrbMol-v2, 2 runs (14 atoms): 270 to 459 s each on 16 vCPUs (AMD EPYC).", "ωB97X-D3(BJ) saddle search and vibrations, and single points in four functionals, in PySCF, 2 runs (14 atoms): 1,859 to 2,944 s each on 8 vCPUs (AMD EPYC, Intel Xeon).", "ωB97X-D3(BJ) relaxation of a complex, its vibrations, and single points in four functionals, in PySCF (14 atoms): 349 s on 8 vCPUs (AMD EPYC).", "CCSD(T) in a triple-zeta basis, and MP2 in that and a quadruple-zeta one, in PySCF (14 atoms): 3,690 s on 16 vCPUs (Intel Xeon).", "CCSD(T) in a triple-zeta basis, and MP2 in that and a quadruple-zeta one, in PySCF, 2 runs (9 to 10 atoms): 167 to 197 s each on 8 vCPUs (AMD EPYC).", "CCSD(T) in a triple-zeta basis, and MP2 in that and a quadruple-zeta one, in PySCF, 2 runs (4 to 5 atoms): 16 to 24 s each on 4 vCPUs (AMD EPYC)."]}